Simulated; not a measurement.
{"material": "Fm-3m CsH(110) on Fd-3m La₂Hf₂O₇(110)", "family": "junctions of semiconductors and insulators", "design": {"substrate": "La2Hf2O7", "film": "CsH", "fit": 1}, "method": "One abrupt interface between two stoichiometric slabs in vacuum, at 0 K, with the film strained to the substrate. Indices are on the axes of each space group's standard setting. Each crystal was relaxed beforehand in r²SCAN+rVV10 in VASP. The learned potential PET-MAD ranked its faces and endings, and with D3 chose the arrangement, and but for magnetic metals and some other magnets set the film's thinning and inner displacements and each slab's far face, which DFT holds as they are. r²SCAN+rVV10 in our DFT code (PAW, 480 eV, dipole correction) relaxed up to 6 Å on each side of the interface, and the same atoms of each slab alone, for up to three pairs of endings. The values are those of the pair with the highest work of separation less the cost of its two cuts, which is the potential's less what the bare slabs gain in DFT. Band edges are those of the unstrained bulk crystals in HSE06, plus any spin–orbit shift from r²SCAN in VASP, lined up by the atoms' potentials in each slab's middle, and followed to the interface along any field there.", "check_against_measurements": {"summary": "The valence offsets were compared with published measurements on 103 pairs, whatever face was measured, and the conduction offsets on 40, many of them derived from measured gaps. They were 0.91 and 0.93 eV off (root mean square). Half of the valence offsets were within 0.38 eV, but 19 missed by over 1 eV, and the worst by 3.9 eV. Sorted afterwards, those with a face that is said to be made neutral by a partly filled plane, or with a warning of a field, did no better than predicting no change, and those with a gap of over 6 eV were about 1.2 eV off. The work and the dipole are unchecked. About a fifth of the library was added after this comparison: most of its magnets, ordered alloys and semimetals, every crystal of over 24 atoms, and those with Pr, Nd or a noble gas.", "properties": {"valence offset": {"bar": "missed, with a mean error in a change of 0.92 eV, against a bar of 0.35 and 1.76 for predicting no change", "least_change_taken_as_resolved": "0.95 eV"}, "conduction offset": {"bar": "missed, with a mean error in a change of 0.70 eV, against a bar of 0.35 and 1.42 for predicting no change", "least_change_taken_as_resolved": "0.95 eV"}}}, "known_limit": "Our DFT code often warns that a k-mesh, which is shifted off Γ, lacks the crystal's symmetry. For 107 bulk crystals with that warning, the HSE06 gaps were within 0.1 eV of VASP's. Its effect on the slabs is untested.", "warnings": ["Nothing tests how far the two crystals would react in time, or whether this interface could be grown. Other faces, endings or oxygen contents can give very different values."], "caution": "Some of these results are doubtful; see the notes after them.", "substrate": {"formula": "La2Hf2O7", "space_group": "Fd-3m", "lattice_lengths_A": [10.736, 10.736, 10.736], "face": "(110)", "cells_in_the_ending": 1, "outer_planes_before_relaxing": "O₂, LaHf at 0.3 Å, O₂ at 0.7 Å, La₂Hf₂O₆ at 2.2 Å (the cut goes through a plane of O₄, and leaves it partly filled, with O₂)", "on_the_relaxed_bare_face": "each element's outermost atom lies at a depth of 0.0 Å for O, 0.2 Å for La and 0.3 Å for Hf", "hse06_gap_eV": 5.9, "r2scan_rvv10_gap_without_spin_orbit_coupling_eV": 4.76, "spin_orbit_coupling_included": true, "bare_ionisation_energy_eV": 6.66, "bare_electron_affinity_eV": 0.76}, "film": {"formula": "CsH", "space_group": "Fm-3m", "lattice_lengths_A": [6.315, 6.315, 6.315], "face": "(110)", "cells_in_the_ending": 1, "outer_planes_before_relaxing": "CsH, CsH at 2.2 Å", "on_the_relaxed_bare_face": "each element's outermost atom lies at a depth of 0.0 Å for Cs and 0.2 Å for H", "note": "The lattice lengths are the unstrained crystal's, and the bare levels the strained film's.", "hse06_gap_eV": 3.22, "r2scan_rvv10_gap_without_spin_orbit_coupling_eV": 2.56, "spin_orbit_coupling_included": true, "bare_ionisation_energy_eV": 3.5, "bare_electron_affinity_eV": 0.28}, "fit": "3 cells of CsH(110) on 1 of La₂Hf₂O₇(110), with [1-1-2] along [1-10], in 81.5 Å² and 164 atoms; the film is strained by −1.8% and −1.8% in the plane and +1.1% along its normal", "values": {"valence_offset_eV": 2.27, "conduction_offset_eV": -0.42, "work_of_separation_J_per_m2": 0.67, "shortest_distance_across_A": 2.01, "interface_dipole_eV": -0.9, "alignment": "straddling (type I), with the lower conduction edge in CsH and the higher valence edge in CsH"}, "standard_errors": {}, "definitions": {"valence_offset_eV": "The film's valence edge less the substrate's.", "conduction_offset_eV": "The film's conduction edge less the substrate's.", "work_of_separation_J_per_m2": "The energy to part the interface into two relaxed slabs, with the film still strained.", "shortest_distance_across_A": "The shortest distance between an atom of the substrate and one of the film.", "interface_dipole_eV": "How far joining raises the film's levels against the substrate's, from where a common vacuum level puts them."}, "search": ["the learned potential PET-MAD, with D3's dispersion, relaxed 32 placings, and has a work of separation of 0.71 J/m² for this one", "La₂Hf₂O₇ ends, before relaxing and in one cell of its face, in O₂, LaHf at 0.3 Å, O₂ at 0.7 Å, La₂Hf₂O₆ at 2.2 Å (the cut goes through a plane of O₄, and leaves it partly filled, with O₂)", "CsH ends, before relaxing and in one cell of its face, in CsH, CsH at 2.2 Å"], "other_endings": [], "bonding": "shortest distance across 2.01 Å (H–Hf, the film's atom first); contacts within 1.17 times their covalent radii and 0.7 Å of both atoms' shortest: H–Hf 1.2 per nm² at 2.01 Å, H–La 2.5 per nm² at 2.50–2.57 Å, Cs–O 8.6 per nm² at 2.86–3.55 Å", "structure": {"cell_A": [[7.592, 0.0, 0.0], [0.0, 10.736, 0.0], [0.0, 0.0, 53.76]], "symbols": "O O La Hf O O La La Hf Hf O O O O O O O O O O La La Hf Hf O O O O La La Hf Hf O O O O O O O O O O La La Hf Hf O O O O La La Hf Hf O O O O O O O O O O La La Hf Hf O O O O La La Hf Hf O O O O O O O O O O La La Hf Hf O O O O La La Hf Hf O O O O O O O O La Hf O O Cs H Cs H Cs H Cs H Cs H Cs H Cs H Cs H Cs H Cs H Cs H Cs H Cs H Cs H Cs H Cs H Cs H Cs H Cs H Cs H Cs H Cs H Cs H Cs H Cs H Cs H Cs H", "substrate_atoms": 110, "positions_from_the_learned_potential_A": [[5.9, 8.11, 7.46], [1.69, 8.11, 7.46], [3.79, 9.57, 7.67], [7.59, 9.23, 7.8], [1.48, 0.01, 8.02], [6.12, 0.01, 8.02], [1.92, 6.7, 9.43], [5.67, 6.7, 9.43], [1.8, 1.2, 9.62], [5.79, 1.2, 9.62], [3.79, 8.3, 9.49], [0.0, 5.51, 9.57], [0.0, 2.12, 9.55], [3.8, 0.72, 9.3], [0.0, 8.55, 9.62], [3.8, 5.18, 9.54], [1.58, 10.7, 11.12], [2.26, 2.7, 10.99], [5.34, 2.7, 10.98], [6.01, 10.7, 11.12], [7.59, 4.04, 11.29], [3.8, 9.26, 11.53], [7.59, 9.32, 11.51], [3.79, 4.1, 11.31], [6.01, 8.07, 11.8], [5.35, 5.36, 11.81], [2.24, 5.36, 11.81], [1.58, 8.07, 11.8], [5.69, 1.34, 13.33], [1.9, 1.34, 13.33], [5.69, 6.71, 13.33], [1.9, 6.71, 13.33], [7.59, 2.68, 13.33], [3.8, 10.74, 13.33], [3.8, 7.57, 13.33], [0.0, 5.85, 13.33], [3.8, 3.16, 13.33], [0.0, 10.26, 13.33], [5.35, 5.37, 14.89], [6.03, 8.05, 14.89], [1.56, 8.05, 14.89], [2.24, 5.37, 14.89], [3.8, 9.39, 15.23], [0.0, 4.03, 15.23], [3.8, 4.03, 15.23], [0.0, 9.39, 15.23], [2.24, 2.68, 15.57], [1.56, 10.74, 15.57], [6.03, 10.74, 15.57], [5.35, 2.68, 15.57], [1.9, 6.71, 17.13], [5.69, 6.71, 17.13], [1.9, 1.34, 17.13], [5.69, 1.34, 17.13], [3.8, 8.05, 17.13], [0.0, 5.37, 17.13], [0.0, 2.2, 17.13], [3.8, 0.48, 17.13], [0.0, 8.53, 17.13], [3.8, 4.89, 17.13], [1.56, 0.0, 18.69], [2.24, 2.68, 18.69], [5.35, 2.68, 18.69], [6.03, 0.0, 18.69], [0.0, 4.03, 19.03], [3.8, 9.39, 19.03], [0.0, 9.39, 19.03], [3.8, 4.03, 19.03], [6.03, 8.05, 19.37], [5.35, 5.37, 19.37], [2.24, 5.37, 19.37], [1.56, 8.05, 19.37], [5.65, 1.45, 20.9], [1.91, 1.42, 20.88], [5.71, 6.66, 20.9], [1.9, 6.67, 20.9], [7.59, 2.73, 20.98], [3.79, 0.04, 20.91], [3.8, 7.56, 20.92], [0.0, 5.86, 20.91], [3.79, 3.19, 20.98], [0.01, 10.3, 20.9], [5.36, 5.36, 22.47], [6.04, 8.07, 22.42], [1.58, 8.09, 22.41], [2.26, 5.38, 22.46], [3.83, 9.26, 22.7], [7.57, 4.04, 23.02], [3.79, 4.12, 23.03], [0.0, 9.36, 22.72], [2.2, 2.78, 23.36], [1.6, 0.0, 23.11], [5.98, 10.72, 23.1], [5.35, 2.72, 23.31], [1.94, 6.87, 24.63], [5.73, 6.8, 24.72], [1.79, 1.19, 24.63], [5.76, 1.15, 24.64], [3.85, 8.37, 24.78], [0.07, 5.47, 24.76], [7.55, 2.12, 24.89], [3.77, 0.9, 25.04], [0.03, 8.56, 24.6], [3.78, 5.22, 24.78], [1.46, 10.7, 26.21], [6.04, 10.56, 26.15], [3.61, 9.74, 26.77], [0.01, 9.12, 26.58], [6.17, 7.73, 26.82], [1.74, 8.0, 26.76], [5.6, 10.45, 46.3], [0.55, 8.68, 46.12], [1.82, 10.46, 44.04], [6.86, 1.5, 44.17], [5.6, 10.45, 41.78], [0.54, 8.66, 41.78], [1.81, 10.45, 39.52], [6.87, 1.51, 39.52], [5.6, 10.45, 37.27], [0.54, 8.66, 37.27], [1.81, 10.45, 35.01], [6.87, 1.51, 35.01], [5.66, 10.33, 32.84], [0.6, 8.58, 32.67], [1.89, 10.61, 30.54], [6.93, 1.44, 31.19], [6.49, 1.49, 28.44], [0.04, 9.61, 28.53], [0.54, 3.29, 46.3], [3.08, 1.53, 46.12], [4.35, 3.31, 44.04], [1.8, 5.08, 44.17], [0.54, 3.3, 41.78], [3.07, 1.51, 41.78], [4.34, 3.3, 39.52], [1.81, 5.09, 39.52], [0.54, 3.3, 37.27], [3.07, 1.51, 37.27], [4.34, 3.3, 35.01], [1.81, 5.09, 35.01], [0.56, 3.57, 32.55], [3.07, 1.44, 32.89], [4.32, 3.21, 30.82], [2.12, 5.18, 30.26], [1.04, 4.13, 27.18], [3.58, 1.08, 28.3], [3.07, 6.87, 46.3], [5.61, 5.11, 46.12], [6.88, 6.88, 44.04], [4.33, 8.66, 44.17], [3.07, 6.88, 41.78], [5.6, 5.09, 41.78], [6.87, 6.88, 39.52], [4.34, 8.66, 39.52], [3.07, 6.88, 37.27], [5.6, 5.09, 37.27], [6.87, 6.88, 35.01], [4.34, 8.66, 35.01], [3.1, 6.88, 32.72], [5.55, 5.19, 32.8], [7.38, 7.1, 29.88], [3.93, 8.86, 29.16], [4.07, 6.12, 28.13], [6.36, 4.44, 28.96]], "relaxed_positions_A": [[5.9, 8.11, 7.46], [1.69, 8.11, 7.46], [3.79, 9.57, 7.67], [7.59, 9.23, 7.8], [1.48, 0.01, 8.02], [6.12, 0.01, 8.02], [1.92, 6.7, 9.43], [5.67, 6.7, 9.43], [1.8, 1.2, 9.62], [5.79, 1.2, 9.62], [3.79, 8.3, 9.49], [0.0, 5.51, 9.57], [0.0, 2.12, 9.55], [3.8, 0.72, 9.3], [0.0, 8.55, 9.62], [3.8, 5.18, 9.54], [1.58, 10.7, 11.12], [2.26, 2.7, 10.99], [5.34, 2.7, 10.98], [6.01, 10.7, 11.12], [7.59, 4.04, 11.29], [3.8, 9.26, 11.53], [7.59, 9.32, 11.51], [3.79, 4.1, 11.31], [6.01, 8.07, 11.8], [5.35, 5.36, 11.81], [2.24, 5.36, 11.81], [1.58, 8.07, 11.8], [5.69, 1.34, 13.33], [1.9, 1.34, 13.33], [5.69, 6.71, 13.33], [1.9, 6.71, 13.33], [7.59, 2.68, 13.33], [3.8, 10.74, 13.33], [3.8, 7.57, 13.33], [0.0, 5.85, 13.33], [3.8, 3.16, 13.33], [0.0, 10.26, 13.33], [5.35, 5.37, 14.89], [6.03, 8.05, 14.89], [1.56, 8.05, 14.89], [2.24, 5.37, 14.89], [3.8, 9.39, 15.23], [0.0, 4.03, 15.23], [3.8, 4.03, 15.23], [0.0, 9.39, 15.23], [2.24, 2.68, 15.57], [1.56, 10.74, 15.57], [6.03, 10.74, 15.57], [5.35, 2.68, 15.57], [1.9, 6.71, 17.13], [5.69, 6.71, 17.13], [1.9, 1.34, 17.13], [5.69, 1.34, 17.13], [3.8, 8.05, 17.13], [0.0, 5.37, 17.13], [0.0, 2.2, 17.13], [3.8, 0.48, 17.13], [0.0, 8.53, 17.13], [3.8, 4.89, 17.13], [1.56, 0.0, 18.69], [2.24, 2.68, 18.69], [5.35, 2.68, 18.69], [6.03, 0.0, 18.69], [0.0, 4.03, 19.03], [3.8, 9.39, 19.03], [0.0, 9.39, 19.03], [3.8, 4.03, 19.03], [6.03, 8.05, 19.37], [5.35, 5.37, 19.37], [2.24, 5.37, 19.37], [1.56, 8.05, 19.37], [5.66, 1.44, 20.91], [1.92, 1.42, 20.91], [5.7, 6.66, 20.92], [1.9, 6.67, 20.91], [7.59, 2.73, 20.98], [3.79, 0.04, 20.91], [3.8, 7.57, 20.92], [0.0, 5.87, 20.91], [3.79, 3.19, 20.97], [0.0, 10.3, 20.91], [5.35, 5.36, 22.48], [6.04, 8.06, 22.43], [1.58, 8.08, 22.42], [2.26, 5.37, 22.46], [3.82, 9.28, 22.72], [7.58, 4.03, 23.03], [3.79, 4.11, 23.04], [0.0, 9.34, 22.73], [2.19, 2.75, 23.32], [1.59, -0.02, 23.12], [5.99, 10.71, 23.11], [5.36, 2.71, 23.29], [1.93, 6.85, 24.65], [5.72, 6.79, 24.74], [1.79, 1.19, 24.64], [5.76, 1.16, 24.64], [3.84, 8.34, 24.77], [0.06, 5.47, 24.77], [7.56, 2.13, 24.9], [3.77, 0.89, 24.99], [0.02, 8.54, 24.61], [3.77, 5.17, 24.8], [1.46, 10.67, 26.19], [6.05, 10.55, 26.14], [3.65, 9.74, 26.76], [0.02, 9.1, 26.59], [6.13, 7.76, 26.83], [1.71, 7.95, 26.79], [5.61, 10.48, 46.28], [0.55, 8.71, 46.09], [1.82, 10.49, 44.01], [6.87, 1.53, 44.15], [5.61, 10.48, 41.75], [0.55, 8.69, 41.75], [1.81, 10.48, 39.5], [6.87, 1.54, 39.5], [5.61, 10.48, 37.24], [0.55, 8.69, 37.24], [1.81, 10.48, 34.98], [6.87, 1.54, 34.98], [5.65, 10.33, 32.79], [0.61, 8.62, 32.64], [1.9, 10.63, 30.53], [6.94, 1.47, 31.15], [6.52, 1.52, 28.39], [0.03, 9.62, 28.53], [0.55, 3.32, 46.28], [3.09, 1.56, 46.09], [4.35, 3.34, 44.01], [1.8, 5.11, 44.15], [0.55, 3.33, 41.75], [3.08, 1.54, 41.75], [4.34, 3.33, 39.5], [1.81, 5.11, 39.5], [0.55, 3.33, 37.24], [3.08, 1.54, 37.24], [4.34, 3.33, 34.98], [1.81, 5.11, 34.98], [0.57, 3.56, 32.6], [3.11, 1.49, 32.87], [4.38, 3.23, 30.8], [2.09, 5.14, 30.28], [1.08, 4.17, 27.21], [3.55, 1.15, 28.17], [3.08, 6.9, 46.28], [5.62, 5.13, 46.09], [6.89, 6.91, 44.01], [4.34, 8.68, 44.15], [3.08, 6.9, 41.75], [5.61, 5.11, 41.75], [6.87, 6.9, 39.5], [4.34, 8.69, 39.5], [3.08, 6.9, 37.24], [5.61, 5.11, 37.24], [6.87, 6.9, 34.98], [4.34, 8.69, 34.98], [3.06, 6.88, 32.75], [5.59, 5.27, 32.7], [7.32, 7.08, 29.9], [4.0, 8.98, 29.12], [4.02, 6.21, 28.18], [6.29, 4.46, 28.81]], "largest_force_eV_per_A": 0.024}, "notes_on_the_results": {"warnings": ["La₂Hf₂O₇'s bare levels, and so the dipole, are those of its partly filled plane, and may be far from a real surface's. So may the line-up, where the crystals hardly bond.", "The joined cell has rearranged, moving an atom of Cs in CsH by 2.0 Å, and another search could end elsewhere.", "The crystals have begun to react or mix, and the values include that. These atoms have lost at least half of their shortest bonds to their own crystal, and are bonded to the other: 1 H of CsH (from Cs to La)."]}, "run_times": ["structure search with the learned potential PET-MAD and D3 (164 atoms): 565 s on 16 vCPUs (AMD EPYC).", "r²SCAN+rVV10 potentials and edges of a bulk crystal in our DFT code, 2 runs (2 to 22 atoms): 3 to 9 s each on 16 vCPUs (AMD EPYC).", "HSE06 band edges of a bulk crystal in our DFT code (22 atoms): 20 s on 60 vCPUs (AMD EPYC).", "HSE06 band edges of a bulk crystal in our DFT code (2 atoms): 4 s on 16 vCPUs (AMD EPYC).", "r²SCAN+rVV10 relaxation of a slab in our DFT code, 3 runs (54 to 164 atoms): 23 to 1,199 s each on 16 vCPUs (AMD EPYC, Intel Xeon).", "r²SCAN+rVV10 single point of a slab in our DFT code, 3 runs (54 to 164 atoms): 26 to 606 s each on 16 vCPUs (AMD EPYC, Intel Xeon)."]}